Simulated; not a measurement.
{"material": "P6₃mc CdSe(11-20) on Pnma MoO₃(100)", "family": "junctions of semiconductors and insulators", "design": {"substrate": "MoO3", "film": "CdSe", "fit": 1}, "method": "One abrupt interface between two stoichiometric slabs in vacuum, at 0 K, with the film strained to the substrate. Indices are on the axes of each space group's standard setting. Each crystal was relaxed beforehand in r²SCAN+rVV10 in VASP. The learned potential PET-MAD ranked its faces and endings, and with D3 chose the arrangement, and but for magnetic metals and some other magnets set the film's thinning and inner displacements and each slab's far face, which DFT holds as they are. r²SCAN+rVV10 in our DFT code (PAW, 480 eV, dipole correction) relaxed up to 6 Å on each side of the interface, and the same atoms of each slab alone, for up to three pairs of endings. The values are those of the pair with the highest work of separation less the cost of its two cuts, which is the potential's less what the bare slabs gain in DFT. Band edges are those of the unstrained bulk crystals in HSE06, plus any spin–orbit shift from r²SCAN in VASP, lined up by the atoms' potentials in each slab's middle, and followed to the interface along any field there.", "check_against_measurements": {"summary": "The valence offsets were compared with published measurements on 103 pairs, whatever face was measured, and the conduction offsets on 40, many of them derived from measured gaps. They were 0.91 and 0.93 eV off (root mean square). Half of the valence offsets were within 0.38 eV, but 19 missed by over 1 eV, and the worst by 3.9 eV. Sorted afterwards, those with a face that is said to be made neutral by a partly filled plane, or with a warning of a field, did no better than predicting no change, and those with a gap of over 6 eV were about 1.2 eV off. The work and the dipole are unchecked. About a fifth of the library was added after this comparison: most of its magnets, ordered alloys and semimetals, every crystal of over 24 atoms, and those with Pr, Nd or a noble gas.", "properties": {"valence offset": {"bar": "missed, with a mean error in a change of 0.92 eV, against a bar of 0.35 and 1.76 for predicting no change", "least_change_taken_as_resolved": "0.95 eV"}, "conduction offset": {"bar": "missed, with a mean error in a change of 0.70 eV, against a bar of 0.35 and 1.42 for predicting no change", "least_change_taken_as_resolved": "0.95 eV"}}}, "warnings": ["Nothing tests how far the two crystals would react in time, or whether this interface could be grown. Other faces, endings or oxygen contents can give very different values."], "substrate": {"formula": "MoO3", "space_group": "Pnma", "lattice_lengths_A": [13.616, 3.687, 3.901], "face": "(100)", "cells_in_the_ending": 1, "outer_planes_before_relaxing": "O, MoO at 1.8 Å, O at 2.2 Å", "on_the_relaxed_bare_face": "each element's outermost atom lies at a depth of 0.0 Å for O and 1.7 Å for Mo", "hse06_gap_eV": 3.2, "r2scan_rvv10_gap_without_spin_orbit_coupling_eV": 2.25, "spin_orbit_coupling_included": true, "bare_ionisation_energy_eV": 9.53, "bare_electron_affinity_eV": 6.32}, "film": {"formula": "CdSe", "space_group": "P6_3mc", "lattice_lengths_A": [4.328, 4.328, 7.049], "face": "(11-20)", "cells_in_the_ending": 1, "outer_planes_before_relaxing": "Cd₂Se₂, Cd₂Se₂ at 2.2 Å", "on_the_relaxed_bare_face": "each element's outermost atom lies at a depth of 0.0 Å for Se and 0.7 Å for Cd", "note": "The lattice lengths are the unstrained crystal's, and the bare levels the strained film's.", "hse06_gap_eV": 1.46, "r2scan_rvv10_gap_without_spin_orbit_coupling_eV": 1.08, "spin_orbit_coupling_included": true, "bare_ionisation_energy_eV": 6.21, "bare_electron_affinity_eV": 4.76}, "fit": "1 cell of CdSe(11-20) on 4 of MoO₃(100), with [0001] along [010], in 57.5 Å² and 140 atoms; the film is strained by +4.6% and +4.1% in the plane and −4.0% along its normal", "values": {"valence_offset_eV": 2.73, "conduction_offset_eV": 0.98, "work_of_separation_J_per_m2": 0.2, "shortest_distance_across_A": 2.7, "interface_dipole_eV": -0.59, "alignment": "staggered (type II), with the lower conduction edge in MoO₃ and the higher valence edge in CdSe"}, "standard_errors": {}, "definitions": {"valence_offset_eV": "The film's valence edge less the substrate's.", "conduction_offset_eV": "The film's conduction edge less the substrate's.", "work_of_separation_J_per_m2": "The energy to part the interface into two relaxed slabs, with the film still strained.", "shortest_distance_across_A": "The shortest distance between an atom of the substrate and one of the film.", "interface_dipole_eV": "How far joining raises the film's levels against the substrate's, from where a common vacuum level puts them."}, "search": ["the learned potential PET-MAD, with D3's dispersion, relaxed 32 placings, and has a work of separation of 0.28 J/m² for this one", "MoO₃ ends, before relaxing and in one cell of its face, in O, MoO at 1.8 Å, O at 2.2 Å", "CdSe ends, before relaxing and in one cell of its face, in Cd₂Se₂, Cd₂Se₂ at 2.2 Å"], "other_endings": [], "bonding": "shortest distance across 2.70 Å (Cd–O, the film's atom first); contacts within 1.17 times their covalent radii and 0.7 Å of both atoms' shortest: none", "structure": {"cell_A": [[7.374, 0.0, 0.0], [0.0, 7.803, 0.0], [0.0, 0.0, 56.0]], "symbols": "O Mo O O O O Mo O O Mo O O O O Mo O O Mo O O O O Mo O O Mo O O O O Mo O O Mo O O O O Mo O O Mo O O O O Mo O O Mo O O O O Mo O O Mo O O O O Mo O O Mo O O O O Mo O O Mo O O O O Mo O O Mo O O O O Mo O O Mo O O O O Mo O Cd Cd Se Se Cd Cd Se Se Cd Cd Se Se Cd Cd Se Se Cd Cd Se Se Cd Cd Se Se Cd Cd Se Se Cd Cd Se Se Cd Cd Se Se Cd Cd Se Se Cd Cd Se Se", "substrate_atoms": 96, "positions_from_the_learned_potential_A": [[0.92, 0.11, 6.54], [0.92, 0.28, 8.2], [0.92, 2.02, 8.42], [2.76, 7.79, 8.74], [0.92, 3.9, 10.58], [2.76, 1.88, 10.88], [2.76, 3.61, 11.11], [2.77, 3.77, 12.77], [0.92, 1.82, 13.36], [0.92, 1.65, 15.03], [0.92, 3.82, 15.25], [2.77, 1.95, 15.56], [0.92, 1.95, 17.38], [2.77, 0.08, 17.69], [2.77, 2.25, 17.91], [2.77, 2.08, 19.58], [0.92, 0.13, 20.17], [0.92, 0.28, 21.84], [0.92, 2.01, 22.08], [2.76, 7.77, 22.4], [0.93, 3.88, 24.18], [2.76, 1.86, 24.63], [2.72, 3.58, 24.84], [2.52, 3.75, 26.5], [0.92, 4.01, 6.54], [0.92, 4.18, 8.2], [0.92, 5.92, 8.42], [2.76, 3.89, 8.74], [0.92, 0.0, 10.58], [2.76, 5.78, 10.88], [2.76, 7.51, 11.11], [2.77, 7.67, 12.77], [0.92, 5.72, 13.36], [0.92, 5.55, 15.03], [0.92, 7.72, 15.25], [2.77, 5.85, 15.56], [0.92, 5.85, 17.38], [2.77, 3.98, 17.69], [2.77, 6.15, 17.91], [2.77, 5.99, 19.58], [0.92, 4.04, 20.17], [0.91, 4.18, 21.84], [0.89, 5.9, 22.09], [2.77, 3.9, 22.33], [0.93, 7.79, 24.35], [2.76, 5.77, 24.64], [2.79, 7.5, 24.87], [2.83, 7.66, 26.54], [4.61, 0.11, 6.54], [4.61, 0.28, 8.2], [4.6, 2.02, 8.42], [6.45, 7.79, 8.74], [4.6, 3.9, 10.58], [6.45, 1.88, 10.88], [6.45, 3.61, 11.11], [6.45, 3.77, 12.77], [4.61, 1.82, 13.36], [4.61, 1.65, 15.03], [4.61, 3.82, 15.25], [6.45, 1.95, 15.56], [4.61, 1.95, 17.38], [6.45, 0.08, 17.69], [6.45, 2.25, 17.91], [6.45, 2.08, 19.58], [4.61, 0.13, 20.17], [4.6, 0.28, 21.83], [4.59, 2.01, 22.1], [6.45, 0.02, 22.4], [4.58, 3.88, 24.4], [6.46, 1.88, 24.69], [6.46, 3.62, 24.76], [6.66, 3.92, 26.41], [4.61, 4.01, 6.54], [4.61, 4.18, 8.2], [4.6, 5.92, 8.42], [6.45, 3.89, 8.74], [4.6, 0.0, 10.58], [6.45, 5.78, 10.88], [6.45, 7.51, 11.11], [6.45, 7.67, 12.77], [4.61, 5.72, 13.36], [4.61, 5.55, 15.03], [4.61, 7.72, 15.25], [6.45, 5.85, 15.56], [4.61, 5.85, 17.38], [6.45, 3.98, 17.69], [6.45, 6.15, 17.91], [6.45, 5.99, 19.58], [4.61, 4.04, 20.17], [4.6, 4.18, 21.83], [4.62, 5.91, 22.1], [6.43, 3.86, 22.44], [4.62, 7.79, 24.33], [6.46, 5.77, 24.5], [6.47, 7.48, 24.85], [6.43, 7.52, 26.52], [3.17, 2.3, 48.78], [6.86, 4.03, 48.78], [0.71, 1.86, 49.46], [4.41, 4.46, 49.46], [3.5, 5.78, 47.36], [7.18, 0.55, 47.36], [0.77, 5.82, 47.3], [4.45, 0.51, 47.3], [3.51, 1.88, 45.18], [7.2, 4.45, 45.18], [0.79, 1.93, 45.24], [4.48, 4.4, 45.24], [3.55, 5.78, 43.15], [7.24, 0.55, 43.15], [0.83, 5.83, 43.15], [4.52, 0.5, 43.15], [3.55, 1.88, 41.07], [7.24, 4.45, 41.07], [0.83, 1.93, 41.07], [4.52, 4.4, 41.07], [3.55, 5.78, 39.0], [7.24, 0.55, 38.99], [0.83, 5.83, 38.99], [4.52, 0.5, 39.0], [3.55, 1.88, 36.92], [7.24, 4.45, 36.91], [0.83, 1.93, 36.91], [4.52, 4.4, 36.92], [3.55, 5.78, 34.84], [7.24, 0.55, 34.84], [0.83, 5.83, 34.84], [4.52, 0.5, 34.84], [3.53, 1.88, 32.77], [7.22, 4.44, 32.75], [0.81, 1.91, 32.76], [4.5, 4.4, 32.79], [3.51, 5.81, 30.67], [7.22, 0.5, 30.6], [0.8, 5.78, 30.65], [4.5, 0.51, 30.7], [3.26, 2.28, 29.1], [6.99, 4.0, 28.99], [0.81, 1.77, 28.55], [4.49, 4.5, 28.66]], "relaxed_positions_A": [[0.92, 0.11, 6.54], [0.92, 0.28, 8.2], [0.92, 2.02, 8.42], [2.76, 7.79, 8.74], [0.92, 3.9, 10.58], [2.76, 1.88, 10.88], [2.76, 3.61, 11.11], [2.77, 3.77, 12.77], [0.92, 1.82, 13.36], [0.92, 1.65, 15.03], [0.92, 3.82, 15.25], [2.77, 1.95, 15.56], [0.92, 1.95, 17.38], [2.77, 0.08, 17.69], [2.77, 2.25, 17.91], [2.77, 2.08, 19.58], [0.92, 0.13, 20.17], [0.92, 0.3, 21.83], [0.94, 2.04, 22.05], [2.76, 7.8, 22.37], [0.92, 3.89, 24.11], [2.78, 1.87, 24.52], [2.74, 3.61, 24.7], [2.56, 3.79, 26.35], [0.92, 4.01, 6.54], [0.92, 4.18, 8.2], [0.92, 5.92, 8.42], [2.76, 3.89, 8.74], [0.92, 0.0, 10.58], [2.76, 5.78, 10.88], [2.76, 7.51, 11.11], [2.77, 7.67, 12.77], [0.92, 5.72, 13.36], [0.92, 5.55, 15.03], [0.92, 7.72, 15.25], [2.77, 5.85, 15.56], [0.92, 5.85, 17.38], [2.77, 3.98, 17.69], [2.77, 6.15, 17.91], [2.77, 5.99, 19.58], [0.92, 4.04, 20.17], [0.92, 4.21, 21.84], [0.9, 5.94, 22.06], [2.77, 3.92, 22.37], [0.92, 7.82, 24.24], [2.75, 5.78, 24.51], [2.77, 7.51, 24.74], [2.84, 7.67, 26.4], [4.61, 0.11, 6.54], [4.61, 0.28, 8.2], [4.6, 2.02, 8.42], [6.45, 7.79, 8.74], [4.6, 3.9, 10.58], [6.45, 1.88, 10.88], [6.45, 3.61, 11.11], [6.45, 3.77, 12.77], [4.61, 1.82, 13.36], [4.61, 1.65, 15.03], [4.61, 3.82, 15.25], [6.45, 1.95, 15.56], [4.61, 1.95, 17.38], [6.45, 0.08, 17.69], [6.45, 2.25, 17.91], [6.45, 2.08, 19.58], [4.61, 0.13, 20.17], [4.61, 0.3, 21.84], [4.59, 2.03, 22.06], [6.45, 0.03, 22.37], [4.61, 3.91, 24.25], [6.44, 1.88, 24.6], [6.46, 3.62, 24.7], [6.64, 3.92, 26.35], [4.61, 4.01, 6.54], [4.61, 4.18, 8.2], [4.6, 5.92, 8.42], [6.45, 3.89, 8.74], [4.6, 0.0, 10.58], [6.45, 5.78, 10.88], [6.45, 7.51, 11.11], [6.45, 7.67, 12.77], [4.61, 5.72, 13.36], [4.61, 5.55, 15.03], [4.61, 7.72, 15.25], [6.45, 5.85, 15.56], [4.61, 5.85, 17.38], [6.45, 3.98, 17.69], [6.45, 6.15, 17.91], [6.45, 5.99, 19.58], [4.61, 4.04, 20.17], [4.61, 4.2, 21.83], [4.62, 5.93, 22.06], [6.44, 3.88, 22.37], [4.61, 7.8, 24.19], [6.47, 5.79, 24.43], [6.45, 7.5, 24.74], [6.39, 7.56, 26.41], [3.19, 2.27, 48.67], [6.88, 4.0, 48.67], [0.73, 1.83, 49.34], [4.42, 4.43, 49.34], [3.52, 5.75, 47.25], [7.2, 0.52, 47.25], [0.78, 5.8, 47.19], [4.47, 0.48, 47.19], [3.53, 1.85, 45.07], [7.22, 4.43, 45.07], [0.81, 1.9, 45.13], [4.5, 4.37, 45.13], [3.57, 5.75, 43.04], [7.26, 0.52, 43.04], [0.85, 5.8, 43.04], [4.54, 0.47, 43.04], [3.57, 1.85, 40.96], [7.26, 4.42, 40.96], [0.85, 1.9, 40.96], [4.54, 4.37, 40.96], [3.57, 5.75, 38.88], [7.26, 0.52, 38.88], [0.85, 5.8, 38.88], [4.54, 0.47, 38.88], [3.57, 1.85, 36.81], [7.26, 4.42, 36.8], [0.85, 1.9, 36.8], [4.54, 4.37, 36.81], [3.57, 5.75, 34.73], [7.26, 0.52, 34.72], [0.85, 5.8, 34.72], [4.54, 0.47, 34.73], [3.55, 1.85, 32.68], [7.24, 4.42, 32.67], [0.84, 1.89, 32.63], [4.53, 4.36, 32.67], [3.54, 5.77, 30.59], [7.24, 0.49, 30.52], [0.83, 5.78, 30.56], [4.52, 0.47, 30.58], [3.26, 2.26, 29.07], [7.01, 3.97, 29.02], [0.82, 1.76, 28.42], [4.51, 4.45, 28.54]], "largest_force_eV_per_A": 0.051}, "run_times": ["structure search with the learned potential PET-MAD and D3 (140 atoms): 492 s on 16 vCPUs (AMD EPYC).", "r²SCAN+rVV10 potentials and edges of a bulk crystal in our DFT code, 2 runs (4 to 16 atoms): 6 s each on 16 vCPUs (AMD EPYC).", "HSE06 band edges of a bulk crystal in our DFT code, 2 runs (4 to 16 atoms): 13 to 26 s each on 16 vCPUs (Intel Xeon).", "r²SCAN+rVV10 relaxation of a slab in our DFT code, 3 runs (44 to 140 atoms): 23 to 721 s each on 16 vCPUs (AMD EPYC).", "r²SCAN+rVV10 single point of a slab in our DFT code, 3 runs (44 to 140 atoms): 71 to 276 s each on 16 vCPUs (AMD EPYC, Intel Xeon)."]}